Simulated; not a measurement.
{"material": "P2/c Lu₂WO₆(001) on F-43m AlSb(110)", "family": "junctions of semiconductors and insulators", "design": {"substrate": "AlSb", "film": "Lu2WO6", "fit": 1}, "method": "One abrupt interface between two stoichiometric slabs in vacuum, at 0 K, with the film strained to the substrate. Indices are on the axes of each space group's standard setting. Each crystal was relaxed beforehand in r²SCAN+rVV10 in VASP. The learned potential PET-MAD ranked its faces and endings, and with D3 chose the arrangement, and but for magnetic metals and some other magnets set the film's thinning and inner displacements and each slab's far face, which DFT holds as they are. r²SCAN+rVV10 in our DFT code (PAW, 480 eV, dipole correction) relaxed up to 6 Å on each side of the interface, and the same atoms of each slab alone, for up to three pairs of endings. The values are those of the pair with the highest work of separation less the cost of its two cuts, which is the potential's less what the bare slabs gain in DFT. That pair's bare film is then compared, by its shape, with a table, made once beforehand, of the substrates that this library's calculations relaxed for the same cut of its face. Here the most like of them lies clearly above the lowest in a cell that tiles this one, of those with no more paired anions. So the film is also started from that lowest slab, strained to fit, and relaxed and run in the same way as the search's. It ends 0.14 J/m² lower, so the work of separation, the film's bare levels and the dipole are that film's. The field that carries the film's band edges to the interface in the joined cell is still fitted with the search's own film. Band edges are those of the unstrained bulk crystals in HSE06, plus any spin–orbit shift, lined up by the atoms' potentials in each slab's middle, and followed to the interface along any field there. The spin–orbit shifts of AlSb and Lu₂WO₆ are from r²SCAN in VASP.", "check_against_measurements": {"summary": "The valence offsets were compared with published measurements on 103 pairs, whatever face was measured, and the conduction offsets on 40, many of them derived from measured gaps. They were 0.91 and 0.93 eV off (root mean square). Half of the valence offsets were within 0.38 eV, but 19 missed by over 1 eV, and the worst by 3.9 eV. Sorted afterwards, those with a face that is said to be made neutral by a partly filled plane, or with a warning of a field, did no better than predicting no change, and those with a gap of over 6 eV were about 1.2 eV off. The work and the dipole are unchecked. About a fifth of the library was added after this comparison: most of its magnets, ordered alloys and semimetals, every crystal of over 24 atoms, and those with Pr, Nd or a noble gas.", "properties": {"valence offset": {"bar": "missed, with a mean error in a change of 0.92 eV, against a bar of 0.35 and 1.76 for predicting no change", "least_change_taken_as_resolved": "0.95 eV"}, "conduction offset": {"bar": "missed, with a mean error in a change of 0.70 eV, against a bar of 0.35 and 1.42 for predicting no change", "least_change_taken_as_resolved": "0.95 eV"}}}, "known_limit": "Where our DFT code holds a lanthanide's 4f shell in the core, it uses pslibrary's PAW files with an added f projector. That projector was set by agreement with VASP, so a repeat in VASP isn't wholly independent. Our DFT code often warns that a k-mesh, which is shifted off Γ, lacks the crystal's symmetry. For 107 bulk crystals with that warning, the HSE06 gaps were within 0.1 eV of VASP's. Its effect on the slabs is untested.", "warnings": ["The 4f electrons of Lu are held in the core, as for a trivalent atom, by pslibrary's PAW files with an added f projector that was set by agreement with VASP.", "Only those faces of Lu₂WO₆ that have small cells were tried, so it may have one of lower energy.", "Nothing tests how far the two crystals would react in time, or whether this interface could be grown. Other faces, endings or oxygen contents can give very different values."], "caution": "Some of these results are doubtful; see the notes after them.", "substrate": {"formula": "AlSb", "space_group": "F-43m", "lattice_lengths_A": [6.165, 6.165, 6.165], "face": "(110)", "cells_in_the_ending": 1, "outer_planes_before_relaxing": "AlSb, AlSb at 2.2 Å", "on_the_relaxed_bare_face": "each element's outermost atom lies at a depth of 0.0 Å for Sb and 0.8 Å for Al", "hse06_gap_eV": 1.55, "r2scan_rvv10_gap_without_spin_orbit_coupling_eV": 1.45, "spin_orbit_coupling_included": true, "bare_ionisation_energy_eV": 5.07, "bare_electron_affinity_eV": 3.51}, "film": {"formula": "Lu2WO6", "space_group": "P2/c", "lattice_lengths_A": null, "face": "(001)", "cells_in_the_ending": 1, "outer_planes_before_relaxing": "LuO₂, WO₂ at 0.6 Å, Lu₂O₂ at 2.0 Å, O₂ at 2.4 Å", "on_the_relaxed_bare_face": "each element's outermost atom lies at a depth of 0.0 Å for O, 1.2 Å for Lu and 1.6 Å for W", "note": "The lattice lengths are the unstrained crystal's, and the bare levels the strained film's.", "hse06_gap_eV": 4.74, "r2scan_rvv10_gap_without_spin_orbit_coupling_eV": 3.73, "spin_orbit_coupling_included": true, "bare_ionisation_energy_eV": 7.74, "bare_electron_affinity_eV": 3.0}, "fit": null, "values": {"valence_offset_eV": -4.12, "conduction_offset_eV": -0.93, "work_of_separation_J_per_m2": 1.0, "shortest_distance_across_A": 1.73, "interface_dipole_eV": -1.44, "alignment": "staggered (type II), with the lower conduction edge in Lu₂WO₆ and the higher valence edge in AlSb"}, "standard_errors": {}, "definitions": {"valence_offset_eV": "The film's valence edge less the substrate's.", "conduction_offset_eV": "The film's conduction edge less the substrate's.", "work_of_separation_J_per_m2": "The energy to part the interface into two relaxed slabs, with the film still strained.", "shortest_distance_across_A": "The shortest distance between an atom of the substrate and one of the film.", "interface_dipole_eV": "How far joining raises the film's levels against the substrate's, from where a common vacuum level puts them."}, "search": ["the learned potential PET-MAD, with D3's dispersion, relaxed 64 placings of 2 pairs of endings, and has a work of separation of 1.14 J/m² for this one, against its own bare slabs", "AlSb ends, before relaxing and in one cell of its face, in AlSb, AlSb at 2.2 Å", "Lu₂WO₆ ends, before relaxing and in one cell of its face, in LuO₂, WO₂ at 0.6 Å, Lu₂O₂ at 2.0 Å, O₂ at 2.4 Å"], "other_endings": ["with Lu₂WO₆ ending in O, LuO at 1.3 Å, WO₂ at 1.7 Å, Lu₂O₂ at 3.1 Å (the cut goes through a plane of LuO₂, and leaves it partly filled, with O), the search's own cells rank 0.31 J/m² behind in the same DFT, and that pair was taken no further"], "bonding": "shortest distance across 1.73 Å (O–Al, the film's atom first); contacts within 1.17 times their covalent radii and 0.7 Å of both atoms' shortest: O–Al 3.7 per nm² at 1.73–1.81 Å, W–Sb 1.2 per nm² at 2.91 Å, Lu–Sb 1.2 per nm² at 3.01 Å", "structure": {"cell_A": [[4.359, 6.165, 0.0], [-8.719, 6.165, 0.0], [0.0, 0.0, 57.6]], "symbols": "Al Sb Al Sb Al Sb Al Sb Al Sb Al Sb Al Sb Al Sb Al Sb Al Sb Al Sb Al Sb Al Sb Al Sb Al Sb Al Sb Al Sb Al Sb Al Sb Al Sb Al Sb Al Sb Al Sb Al Sb Al Sb Al Sb Al Sb Al Sb Al Sb Al Sb Al Sb Al Sb Al Sb O O Lu O W O O O Lu Lu O O W O O Lu O O O O Lu O W O O O Lu Lu O O W O O Lu O O O O Lu O W O O O Lu Lu O O W O O Lu O O O O Lu O W O O O Lu Lu O O W O O Lu O O O O Lu O W O O O Lu Lu O O W O O Lu O O O O Lu O W O O O Lu Lu O O W O O Lu O O O O Lu O W O O O Lu Lu O O W O O Lu O O O O Lu O W O O O Lu Lu O O W O O Lu O O", "substrate_atoms": 66, "positions_from_the_learned_potential_A": [[-4.37, 6.65, 7.53], [-2.18, 7.9, 6.72], [-2.18, 9.22, 9.05], [-4.36, 10.77, 9.19], [-4.36, 6.19, 11.35], [-2.18, 7.74, 11.3], [-2.18, 9.25, 13.5], [-4.36, 10.79, 13.5], [-4.36, 6.17, 15.68], [-2.18, 7.71, 15.68], [-2.18, 9.25, 17.86], [-4.36, 10.79, 17.86], [-4.36, 6.17, 20.04], [-2.18, 7.71, 20.04], [-2.18, 9.25, 22.22], [-4.36, 10.79, 22.22], [-4.37, 6.16, 24.4], [-2.15, 7.63, 24.3], [-2.29, 9.35, 26.28], [-4.52, 10.75, 26.59], [-4.37, 6.11, 28.47], [-2.54, 7.98, 28.44], [-0.01, 0.49, 7.53], [-6.54, 7.9, 6.72], [-6.54, 9.22, 9.05], [0.0, 4.61, 9.19], [-0.0, 0.02, 11.35], [-6.54, 7.74, 11.3], [-6.54, 9.25, 13.5], [0.0, 4.62, 13.5], [0.0, 0.0, 15.68], [-6.54, 7.71, 15.68], [-6.54, 9.25, 17.86], [0.0, 4.62, 17.86], [-8.72, 6.17, 20.04], [-6.54, 7.71, 20.04], [2.18, 3.08, 22.22], [0.0, 4.62, 22.22], [4.31, 6.15, 24.42], [-6.57, 7.68, 24.39], [1.98, 3.03, 26.6], [0.05, 4.84, 26.89], [-4.36, 11.92, 29.04], [-6.65, 7.4, 28.55], [-0.01, 6.65, 7.53], [-2.18, 1.73, 6.72], [-2.18, 3.06, 9.05], [-4.36, 4.61, 9.19], [-0.0, 6.19, 11.35], [-2.18, 1.57, 11.3], [-2.18, 3.08, 13.5], [-4.36, 4.62, 13.5], [0.0, 6.17, 15.68], [-2.18, 1.54, 15.68], [-2.18, 3.08, 17.86], [-4.36, 4.62, 17.86], [0.0, 6.17, 20.04], [-2.18, 1.54, 20.04], [-2.18, 3.08, 22.22], [-4.36, 4.62, 22.22], [0.05, 6.08, 24.52], [-2.18, 1.55, 24.39], [-1.95, 3.17, 26.49], [-4.3, 4.46, 26.45], [-0.09, 7.82, 29.16], [-1.82, 1.74, 28.77], [-4.62, 7.2, 50.69], [-1.31, 9.36, 50.78], [-5.64, 8.92, 50.54], [-3.98, 10.48, 50.5], [-8.36, 6.18, 50.13], [-7.49, 7.55, 50.88], [2.06, 4.14, 49.06], [-6.81, 5.71, 48.93], [-4.54, 6.35, 48.83], [-2.66, 9.5, 48.92], [-4.86, 8.56, 48.51], [-0.38, 0.78, 48.56], [-5.85, 9.74, 47.29], [1.44, 2.41, 47.32], [-3.95, 10.43, 47.24], [-7.67, 6.37, 46.93], [-2.05, 8.4, 46.9], [-5.48, 6.48, 46.65], [-5.48, 9.24, 45.54], [-0.27, 1.16, 45.4], [-3.25, 9.3, 45.28], [-7.07, 5.27, 45.01], [-5.13, 5.97, 44.91], [-3.66, 7.09, 44.92], [-1.81, 8.71, 43.72], [-6.06, 7.11, 43.66], [2.27, 3.24, 43.46], [-8.39, 6.16, 43.46], [-4.17, 9.82, 43.25], [-4.23, 5.27, 43.2], [-2.75, 9.34, 42.02], [-3.37, 7.6, 42.01], [-7.1, 5.2, 41.92], [-5.27, 6.45, 41.64], [3.42, 6.37, 41.53], [-5.99, 8.57, 41.38], [-3.3, 9.48, 40.25], [-3.99, 5.52, 40.1], [-4.02, 11.6, 39.99], [-6.55, 6.68, 39.72], [-6.54, 8.71, 39.62], [2.8, 4.28, 39.62], [3.66, 6.61, 38.44], [-5.12, 8.23, 38.38], [-2.84, 8.64, 38.18], [-5.26, 5.72, 38.17], [-3.23, 10.94, 37.97], [1.23, 3.18, 37.91], [-4.15, 12.08, 36.72], [3.09, 4.8, 36.71], [-6.58, 6.61, 36.62], [-6.04, 8.75, 36.35], [-4.66, 4.56, 36.23], [-3.81, 8.81, 36.1], [-3.79, 11.6, 34.95], [1.46, 3.48, 34.77], [-5.97, 5.52, 34.77], [-5.35, 7.61, 34.39], [-3.43, 8.35, 34.33], [-1.96, 9.47, 34.27], [-4.37, 5.14, 33.02], [-4.39, 9.53, 33.09], [3.91, 5.66, 32.8], [-6.68, 8.52, 32.81], [-6.93, 6.1, 32.59], [-2.56, 7.66, 32.52], [-5.38, 5.63, 31.58], [-1.71, 10.07, 31.38], [-5.21, 7.51, 31.41], [-3.6, 9.04, 31.07], [0.71, 2.7, 30.95], [-4.46, 10.98, 30.54], [-0.26, 4.12, 50.69], [3.05, 6.28, 50.78], [-1.28, 5.84, 50.54], [0.38, 7.39, 50.5], [-4.0, 3.1, 50.13], [-3.13, 4.47, 50.88], [-2.3, 7.23, 49.06], [-2.45, 2.63, 48.93], [-0.18, 3.26, 48.83], [1.7, 6.41, 48.92], [-0.5, 5.47, 48.51], [-4.74, 3.86, 48.56], [-1.49, 6.66, 47.29], [-2.92, 5.49, 47.32], [0.41, 7.34, 47.24], [-3.31, 3.28, 46.93], [2.31, 5.31, 46.9], [-1.13, 3.4, 46.65], [-1.12, 6.15, 45.54], [-4.63, 4.24, 45.4], [1.11, 6.22, 45.28], [-2.71, 2.18, 45.01], [-0.77, 2.89, 44.91], [0.69, 4.0, 44.92], [2.55, 5.62, 43.72], [-1.7, 4.03, 43.66], [-2.09, 6.33, 43.46], [-4.03, 3.08, 43.46], [0.19, 6.73, 43.25], [0.13, 2.19, 43.2], [1.61, 6.25, 42.02], [0.99, 4.52, 42.01], [-2.74, 2.12, 41.92], [-0.91, 3.36, 41.64], [-0.94, 9.45, 41.53], [-1.63, 5.49, 41.38], [1.06, 6.4, 40.25], [0.37, 2.44, 40.1], [0.34, 8.52, 39.99], [-2.19, 3.6, 39.72], [-2.18, 5.63, 39.62], [-1.56, 7.37, 39.62], [-0.7, 9.69, 38.44], [-0.76, 5.15, 38.38], [1.52, 5.55, 38.18], [-0.9, 2.64, 38.17], [1.13, 7.86, 37.97], [-3.13, 6.26, 37.91], [0.2, 8.99, 36.72], [-1.27, 7.88, 36.71], [-2.22, 3.53, 36.62], [-1.68, 5.67, 36.35], [-0.3, 1.48, 36.23], [0.55, 5.72, 36.1], [0.54, 8.49, 34.94], [-2.84, 6.63, 34.74], [-1.61, 2.41, 34.71], [-0.98, 4.53, 34.43], [0.95, 5.21, 34.39], [2.38, 6.35, 34.36], [-0.16, 1.89, 33.11], [0.01, 6.33, 33.08], [-0.41, 8.56, 32.78], [-2.13, 5.47, 32.85], [-2.52, 3.09, 32.65], [1.88, 4.56, 32.61], [-1.02, 2.58, 31.44], [2.64, 6.95, 31.47], [-1.06, 4.51, 31.18], [0.87, 5.64, 31.08], [-4.29, 5.39, 30.12], [-0.13, 7.54, 30.86]], "relaxed_positions_A": [[-4.37, 6.65, 7.53], [-2.18, 7.9, 6.72], [-2.18, 9.22, 9.05], [-4.36, 10.77, 9.19], [-4.36, 6.19, 11.35], [-2.18, 7.74, 11.3], [-2.18, 9.25, 13.5], [-4.36, 10.79, 13.5], [-4.36, 6.17, 15.68], [-2.18, 7.71, 15.68], [-2.18, 9.25, 17.86], [-4.36, 10.79, 17.86], [-4.36, 6.17, 20.04], [-2.18, 7.71, 20.04], [-2.18, 9.25, 22.22], [-4.36, 10.79, 22.22], [-4.37, 6.17, 24.38], [-2.16, 7.64, 24.31], [-2.31, 9.36, 26.28], [-4.52, 10.78, 26.6], [-4.39, 6.1, 28.43], [-2.54, 7.98, 28.46], [-0.01, 0.49, 7.53], [-6.54, 7.9, 6.72], [-6.54, 9.22, 9.05], [0.0, 4.61, 9.19], [-0.0, 0.02, 11.35], [-6.54, 7.74, 11.3], [-6.54, 9.25, 13.5], [0.0, 4.62, 13.5], [0.0, 0.0, 15.68], [-6.54, 7.71, 15.68], [-6.54, 9.25, 17.86], [0.0, 4.62, 17.86], [-8.72, 6.17, 20.04], [-6.54, 7.71, 20.04], [2.18, 3.08, 22.22], [0.0, 4.62, 22.22], [4.32, 6.16, 24.41], [-6.57, 7.69, 24.41], [2.01, 3.05, 26.6], [0.08, 4.89, 26.92], [-4.31, 11.93, 29.05], [-6.62, 7.47, 28.66], [-0.01, 6.65, 7.53], [-2.18, 1.73, 6.72], [-2.18, 3.06, 9.05], [-4.36, 4.61, 9.19], [-0.0, 6.19, 11.35], [-2.18, 1.57, 11.3], [-2.18, 3.08, 13.5], [-4.36, 4.62, 13.5], [0.0, 6.17, 15.68], [-2.18, 1.54, 15.68], [-2.18, 3.08, 17.86], [-4.36, 4.62, 17.86], [0.0, 6.17, 20.04], [-2.18, 1.54, 20.04], [-2.18, 3.08, 22.22], [-4.36, 4.62, 22.22], [0.05, 6.11, 24.51], [-2.16, 1.57, 24.4], [-1.93, 3.2, 26.5], [-4.31, 4.44, 26.43], [-0.09, 7.77, 29.13], [-1.81, 1.71, 28.76], [-4.61, 7.18, 50.62], [-1.3, 9.34, 50.71], [-5.63, 8.9, 50.48], [-3.97, 10.46, 50.43], [-8.36, 6.16, 50.07], [-7.49, 7.53, 50.81], [2.07, 4.12, 49.0], [-6.8, 5.69, 48.86], [-4.54, 6.33, 48.76], [-2.65, 9.48, 48.85], [-4.85, 8.54, 48.44], [-0.38, 0.76, 48.49], [-5.84, 9.72, 47.23], [1.45, 2.39, 47.26], [-3.95, 10.41, 47.17], [-7.66, 6.35, 46.86], [-2.05, 8.38, 46.83], [-5.48, 6.46, 46.58], [-5.47, 9.22, 45.47], [-0.26, 1.14, 45.33], [-3.24, 9.28, 45.21], [-7.06, 5.25, 44.94], [-5.13, 5.95, 44.85], [-3.66, 7.07, 44.86], [-1.8, 8.69, 43.65], [-6.05, 7.09, 43.6], [2.28, 3.22, 43.39], [-8.38, 6.14, 43.4], [-4.16, 9.8, 43.19], [-4.22, 5.25, 43.13], [-2.74, 9.32, 41.95], [-3.36, 7.58, 41.95], [-7.09, 5.18, 41.85], [-5.26, 6.43, 41.58], [3.43, 6.35, 41.47], [-5.98, 8.55, 41.32], [-3.3, 9.46, 40.18], [-3.99, 5.5, 40.04], [-4.01, 11.58, 39.93], [-6.54, 6.66, 39.65], [-6.54, 8.69, 39.55], [2.8, 4.27, 39.56], [3.67, 6.59, 38.37], [-5.12, 8.21, 38.31], [-2.83, 8.62, 38.11], [-5.25, 5.7, 38.1], [-3.22, 10.92, 37.9], [1.24, 3.16, 37.84], [-4.15, 12.06, 36.65], [3.1, 4.78, 36.64], [-6.57, 6.59, 36.56], [-6.03, 8.73, 36.29], [-4.65, 4.54, 36.17], [-3.8, 8.79, 36.03], [-3.78, 11.58, 34.91], [1.48, 3.45, 34.73], [-5.96, 5.5, 34.68], [-5.35, 7.6, 34.37], [-3.43, 8.32, 34.25], [-1.97, 9.46, 34.24], [-4.39, 5.1, 32.98], [-4.4, 9.53, 33.06], [3.93, 5.67, 32.74], [-6.7, 8.49, 32.78], [-6.94, 6.1, 32.61], [-2.57, 7.64, 32.51], [-5.39, 5.63, 31.53], [-1.7, 10.03, 31.41], [-5.17, 7.5, 31.47], [-3.6, 9.07, 31.05], [0.71, 2.6, 30.96], [-4.41, 11.02, 30.57], [-0.25, 4.1, 50.62], [3.06, 6.26, 50.71], [-1.27, 5.82, 50.48], [0.39, 7.38, 50.43], [-4.0, 3.08, 50.07], [-3.13, 4.45, 50.81], [-2.29, 7.21, 49.0], [-2.44, 2.61, 48.86], [-0.18, 3.24, 48.76], [1.71, 6.39, 48.85], [-0.49, 5.46, 48.44], [-4.74, 3.84, 48.49], [-1.49, 6.64, 47.23], [-2.91, 5.47, 47.26], [0.41, 7.32, 47.17], [-3.3, 3.26, 46.86], [2.31, 5.29, 46.83], [-1.12, 3.38, 46.58], [-1.11, 6.13, 45.47], [-4.62, 4.22, 45.33], [1.12, 6.2, 45.21], [-2.7, 2.16, 44.94], [-0.77, 2.87, 44.85], [0.7, 3.98, 44.86], [2.56, 5.6, 43.65], [-1.69, 4.01, 43.6], [-2.08, 6.31, 43.39], [-4.02, 3.06, 43.4], [0.2, 6.72, 43.19], [0.14, 2.17, 43.13], [1.62, 6.23, 41.95], [1.0, 4.5, 41.95], [-2.73, 2.1, 41.85], [-0.9, 3.34, 41.58], [-0.93, 9.43, 41.47], [-1.62, 5.47, 41.32], [1.06, 6.38, 40.18], [0.37, 2.42, 40.04], [0.35, 8.5, 39.93], [-2.18, 3.58, 39.65], [-2.18, 5.61, 39.55], [-1.56, 7.35, 39.56], [-0.69, 9.68, 38.37], [-0.76, 5.13, 38.31], [1.53, 5.53, 38.11], [-0.89, 2.62, 38.1], [1.14, 7.84, 37.9], [-3.12, 6.24, 37.84], [0.21, 8.97, 36.65], [-1.26, 7.86, 36.64], [-2.21, 3.51, 36.56], [-1.67, 5.65, 36.29], [-0.29, 1.46, 36.17], [0.56, 5.7, 36.03], [0.55, 8.46, 34.9], [-2.84, 6.59, 34.72], [-1.61, 2.39, 34.63], [-0.99, 4.51, 34.4], [0.95, 5.19, 34.31], [2.37, 6.34, 34.31], [-0.16, 1.83, 33.12], [-0.02, 6.32, 33.05], [-0.42, 8.59, 32.71], [-2.15, 5.43, 32.83], [-2.54, 3.08, 32.66], [1.84, 4.53, 32.57], [-1.03, 2.58, 31.42], [2.64, 6.92, 31.49], [-1.04, 4.49, 31.18], [0.87, 5.69, 31.08], [-4.28, 5.39, 30.1], [-0.12, 7.55, 30.85]], "largest_force_eV_per_A": 0.069}, "notes_on_the_results": {"warnings": ["In the slab of Lu₂WO₆, the elements' potentials have shifted from the bulk's by amounts that differ by 0.27 eV, and their mean places its edges.", "The joined cell has rearranged, moving an atom of Al in AlSb by 1.7 Å, and another search could end elsewhere.", "Alone, the slab of Lu₂WO₆ has rearranged, moving an atom of O by 3.0 Å. Its bare levels are that slab's, and the work is measured against it.", "The joined cell is the search's own, and wasn't started again from the lower bare film, so it may not be the lowest. A lower one would have a higher work, and could have another line-up and dipole.", "The comparison with measurements had each search's own bare slabs and joined cell, so it doesn't test a work that is found this way."], "why_null": "Values of lattice_lengths_A and fit that aren't known to be sound are left out."}, "run_times": ["structure search with the learned potential PET-MAD and D3 (210 atoms): 647 s on 16 vCPUs (Intel Xeon).", "r²SCAN+rVV10 potentials and edges of a bulk crystal in our DFT code (2 atoms): 8 s on 16 vCPUs (AMD EPYC).", "HSE06 band edges of a bulk crystal in our DFT code (2 atoms): 15 s on 16 vCPUs (AMD EPYC).", "r²SCAN+rVV10 potentials and edges of a bulk crystal in our DFT code (36 atoms): 31 s on 16 vCPUs (AMD EPYC).", "HSE06 band edges of a bulk crystal in our DFT code (36 atoms): 98 s on 60 vCPUs (AMD EPYC).", "r²SCAN+rVV10 relaxation of a slab in our DFT code, 6 runs (144 to 210 atoms): 595 to 9,295 s each on 16 vCPUs (AMD EPYC, Intel Xeon).", "r²SCAN+rVV10 single point of a slab in our DFT code, 4 runs (144 to 210 atoms): 610 to 3,358 s each on 16 vCPUs (AMD EPYC, Intel Xeon).", "r²SCAN+rVV10 relaxation of a slab in our DFT code (66 atoms): 67 s on 16 vCPUs (Intel Xeon).", "r²SCAN+rVV10 single point of a slab in our DFT code (66 atoms): 30 s on 16 vCPUs (AMD EPYC).", "r²SCAN+rVV10 relaxation of the film that starts from the table's slab in our DFT code (144 atoms): 1,348 s on 16 vCPUs (Intel Xeon).", "r²SCAN+rVV10 single point of the film that starts from the table's slab in our DFT code (144 atoms): 801 s on 16 vCPUs (Intel Xeon).", "HSE06 band edges of AlSb, at listed points and over the zone, in our DFT code (2 atoms): 10 s on 16 vCPUs (AMD EPYC).", "HSE06 band edges of Lu₂WO₆, at listed points and over the zone, in our DFT code (36 atoms): 32 s on 16 vCPUs (AMD EPYC)."]}